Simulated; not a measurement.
{"film": "amorphous In–Hf–Zn oxide (In:Hf:Zn = 3:1:2)", "defect": "one H in an oxygen vacancy", "series": "Single H atoms in oxygen vacancies in amorphous In–Hf–Zn oxide (In:Hf:Zn = 3:1:2), from site to site", "method": "Plane-wave PAW DFT in our DFT code, at the one k-point (¼, ¼, ¼) and at the film's own fixed lattice. r²SCAN found the structures, with the middle of a smooth cutoff at 330 eV in the searches and then at 540 eV. HSE06, DD-PBE0 and HISS are single points at those structures, at 510 eV. DD-PBE0 has 1/ε∞ = 0.251 of exact exchange, by the film's calculated ε∞, and HISS is a double range-separated hybrid. An even number of electrons was relaxed without spin, and then tested for a lower magnetic state in r²SCAN, but in the hybrids only at saddles with a narrow gap. \"HSE06, relaxed\" is no single point, but has each structure converged again in HSE06. At each charge DFT relaxed starting structures about the site, and for a full shell that stayed there a learned potential proposed more. The lowest form at the site was taken, which needn't be the lowest in the cell. Where hops were searched, it then settled, step by step, into any lower minimum that it reaches with its electrons kept, either over less than 0.2 eV or, if that minimum is no hop away, by a way no higher than its lowest hop. Values are for the settled form unless they say otherwise. Only forms with the H on metal were searched, and a hydroxyl beside trapped electrons may lie lower, as one did by 1.1 eV in r²SCAN in a cell of amorphous SnO₂. Further electrons count as the defect's if a metal within 4.2 Å of the H has a good share of them, so their trap may be a new bond beside it. Some starts at −1 moved metals, an O or the H by 1 to 3 Å to make room for one, and how fast such a form arises is unknown. The learned potential followed up only the first round of those starts, and only where that gave a new or lower form. A hop moves an O or H by over 1.5 Å to another site, or changes what an H is bonded to. It keeps any trapped electrons at every minimum and saddle on its way, and in r²SCAN has a barrier back of at least 0.15 eV. Its barrier is r²SCAN's highest saddle over the start, with no zero-point energy or correction for images. Where it has several, those within 0.1 eV of that one were tested too, and some lower ones, as where its prefactor is large. Its rate adds the waiting time over any of them that lengthens the wait by a quarter or more in some method. An untested one may still be the slowest. A rate is along that one way, and counts no time in any minimum but the start. A hop's end may fall further. A single hop may be undone, so these aren't the activation energies of diffusion. Climbing-image nudged elastic bands (NEBs) ran towards the likeliest neighbouring minima. A saddle was sought at each hump, and any that converged was relaxed down both sides, until saddles, or NEBs with no hump, joined the two ends, or a few rounds had run. The lowest hops found are given, with each sort of end in turn. Rates are from harmonic transition-state theory with quantum modes and no thermal expansion, times Skodje and Truhlar's tunnelling factor for a parabolic barrier. A prefactor is one saddle's rate divided by exp(−barrier/kT), so it includes the zero-point energy, which the barrier leaves out. Every method's rate has r²SCAN's prefactor, in which any other mode within 15 cm⁻¹ of zero counts as 15. The modes are the whole cell's, at the lower cutoff. Structures and charges are r²SCAN's. A metal counts as bonded to O and to H within 2.65 and 2.45 Å for In, 2.75 and 2.45 Å for Hf and 2.5 and 2.25 Å for Zn. A bond to O is broken or made if it passes that by 0.15 Å on both sides. Coordinates are in Å from the O, the vacant site, the H or the middle of two H.", "film's_making": "The film is modelled by 6 cubic and periodic cells of 145 atoms, with no surface and no hydrogen of their own. They're fully oxidised (In at +3, Hf at +4, Zn at +2), so no cation dopes them, and they have no carriers. A learned potential cooled each from a melt, at 30 K/ps from 1,900 to 700 K, at no pressure. Its cations began mixed at random, and cells so small can't show whether they would separate. 1 more of this film's cells was dropped for beginning to crystallise. r²SCAN relaxed the cells to zero pressure, though a cube keeps a shear stress, mostly of 1 to 2 GPa, and aged them: it put a vacancy (neutral, and +2) or a proton at each O, or a hydride beside each metal atom, relaxed, undid that and relaxed again, and kept forms that were over 0.04 eV lower with no O–O or metal–metal bond. A wider search can still find lower ones. A sputtered or ALD film isn't made so, and its structure may differ.", "known_errors": "A random sample of defects was repeated, across some tens of amorphous oxides of In or Sn with various other cations. At the same structures, 55 r²SCAN barriers differed in VASP by 0.04 eV (root mean square; 5% of their mean). Against the RPA at the same structures, 227 barriers differed by 14% of their mean in r²SCAN, 8% in HSE06, 7% in DD-PBE0 and 18% in HISS (root mean squares). On average r²SCAN's were 7% lower, and HISS's 7% higher. The following tests are of the same methods in amorphous In–Ga–Zn oxides, and not in this film. At 34 sites r²SCAN's search was repeated with twice the effort and another seed. Of their 50 lowest barriers, 37 stayed within 0.05 eV. The rest moved by a median of 24%, and three several-fold, mostly as the defect began in another form. At the full cutoff and with opposite finite differences, 12 hops' r²SCAN prefactors moved by 0.08 of a decade (root mean square; 20%), but the harmonic approximation itself wasn't tested. Converged again in cells eight times as large, in r²SCAN at the lower cutoff, 61 barriers moved by 0.10 eV (root mean square; 12% of their mean), and most where the defect rearranges the film widely. Nine more had saddles whose filled level lay over r²SCAN's conduction edge or within 0.3 eV of it, and at least four of those ionised. Even with their electrons kept at the defect, the nine fell by 25% on average (17% in HSE06 at those structures), and two by over 75%.", "lab_check": "Nothing that this method gives for defects in this film has been checked against measurements. Against six measured amorphous oxides with Sn or Mg, HSE06's gaps were on average 31% too narrow, and HISS's and DD-PBE0's 12 and 15% off (root mean squares). What follows is of the same method in oxides of In, Ga and Zn alone. We found no measured barrier or rate that is known to be this defect's, so these values are unchecked. Models of films' anneals and transistors' drift that were built on like calculations have missed their tests against measurements.", "cell": {"atoms": "In30 Hf10 Zn20 O85", "side_Å": 12.2, "film's_density_g/cm³": 7.16}, "site": "cell 1, site 124 (In2Hf), an O that was chosen at random, apart from its cell's others", "charges": [{"charge": "+1", "start": {"vacant_O_site_in_the_perfect_film": {"its_metals_(and_how_many_O_each_has)": "In at 2.06 Å (6 O), Hf at 2.09 Å (6 O), In at 2.13 Å (5 O)", "Bader_charge_e": -1.31, "electron's_potential_energy_over_the_mean_at_O_eV": 0.14}, "hydrogen_is": "H on metal", "hydrogen": [{"nearest_O_Å": 2.671, "its_metals": "In at 1.98 Å (5 O), In at 2.24 Å (4 O), Hf at 2.28 Å (5 O)", "Bader_charge_e": -0.55}]}, "search": "52 relaxations at neighbouring places, 41 NEBs and 55 saddles", "hops": [{"hop": "H moves among the metals", "saddles_on_the_way": 4, "H_moves_Å": [2.04], "film's_change": {"furthest_move": "O by 3.12 Å", "move_over_0.5_Å": "9 O, 1 Zn, 3 In and 1 Hf", "bonds_broken": "6 In–O, 2 Hf–O and 3 Zn–O", "bonds_made": "7 In–O, 3 Hf–O and 3 Zn–O"}, "saddle": {"its_unstable_mode_moves_most": "O", "hydrogen": [{"nearest_O_Å": 2.456, "its_metals": "In at 1.80 Å (4 O), In at 1.95 Å (5 O)", "Bader_charge_e": -0.42}], "moving_O's_metals": "Zn at 1.89 Å (4 O), In at 2.06 Å (6 O), In at 2.13 Å (6 O)", "atoms_within_3.5_Å_of_the_moving_O_xyz": "O 0.00 0.00 0.00; Zn 1.66 -0.46 0.77; In -1.80 0.66 0.75; In -0.30 -1.04 -1.83; O -2.19 -0.08 -1.43; O 0.88 -2.20 1.56; O 1.67 2.31 -0.36; O 2.38 -1.50 -0.81; O -0.35 -2.91 -0.75; O -0.67 2.31 1.85; Hf -1.10 -2.61 1.14; O -2.61 -1.36 0.93; O -0.10 0.76 -3.16; Hf 0.90 2.32 -2.22; Zn 1.01 3.00 1.31", "imaginary_wavenumber_cm⁻¹": 66}, "end": {"hydrogen_is": "H on metal", "hydrogen": [{"nearest_O_Å": 2.39, "its_metals": "In at 1.77 Å (3 O), In at 1.93 Å (5 O)", "Bader_charge_e": -0.41}]}, "end_over_the_start_eV": {"r²SCAN": -0.66, "HSE06": -0.71, "DD-PBE0": -0.71, "HISS": -0.77, "HSE06, relaxed": -0.7}, "barrier_eV": {"r²SCAN": 0.96, "HSE06": 0.92, "DD-PBE0": 0.93, "HISS": 0.96, "HSE06, relaxed": 0.91}, "barrier's_range_across_methods": {"eV": 0.05, "percent_of_their_mean": 5}, "zero-point_change_eV": 0.03, "other_saddles_that_slow_it": [{"over_r²SCAN's_highest_eV": {"r²SCAN": -0.18, "HSE06": -0.08, "DD-PBE0": -0.09, "HISS": -0.05}, "imaginary_wavenumber_cm⁻¹": 50, "zero-point_change_eV": -0.01, "prefactor_THz": {"100 °C": 19.0, "250 °C": 21.0, "400 °C": 23.0}}], "rates": {"100 °C": {"prefactor_THz": 34.0, "log10_of_the_rate_per_second": {"r²SCAN": 0.6, "HSE06": 1.1, "DD-PBE0": 1.0, "HISS": 0.4, "HSE06, relaxed": 1.2}, "range_in_decades": 0.8, "H's_rate_over_D's": 0.8}, "250 °C": {"prefactor_THz": 49.0, "log10_of_the_rate_per_second": {"r²SCAN": 4.5, "HSE06": 4.7, "DD-PBE0": 4.6, "HISS": 4.2, "HSE06, relaxed": 4.8}, "range_in_decades": 0.6, "H's_rate_over_D's": 0.8}, "400 °C": {"prefactor_THz": 58.0, "log10_of_the_rate_per_second": {"r²SCAN": 6.6, "HSE06": 6.7, "DD-PBE0": 6.6, "HISS": 6.2, "HSE06, relaxed": 6.7}, "range_in_decades": 0.5, "H's_rate_over_D's": 0.9}}, "notes": ["Its rates, and H's over D's (in r²SCAN), count the other saddle given too, while the barrier and the prefactor beside them are those of r²SCAN's highest alone. A height over it is from single points at both saddles, as the search left them, with spin tested only at a narrow gap. Relaxed HSE06 takes HSE06's."]}, {"hop": "from H on metal to a hydroxyl", "saddles_on_the_way": 2, "H_moves_Å": [3.08], "film's_change": {"furthest_move": "O by 0.78 Å", "move_over_0.5_Å": "2 O and 1 Hf", "bonds_broken": "1 Hf–O", "bonds_made": "3 In–O and 1 Hf–O"}, "saddle": {"its_unstable_mode_moves_most": "H", "hydrogen": [{"nearest_O_Å": 1.517, "its_metals": "In at 2.06 Å (5 O), In at 2.14 Å (5 O)", "Bader_charge_e": -0.06}], "atoms_within_3.5_Å_of_the_moving_H_xyz": "H 0.00 0.00 0.00; O -0.21 -1.50 -0.12; In 1.15 1.59 -0.62; In 1.05 -0.46 1.81; O 2.41 -0.59 0.16; Zn 1.65 -1.94 -1.03; In -1.20 -1.63 -2.05; O -2.67 0.88 0.66; O -0.70 -0.63 2.88; O -0.93 2.62 -1.24; Hf -1.73 2.65 0.59; Zn -2.45 -0.42 2.15; O 1.57 1.27 -2.65", "imaginary_wavenumber_cm⁻¹": 1265}, "end": {"hydrogen_is": "a hydroxyl", "hydrogen": [{"nearest_O_Å": 0.969, "next_O_Å": 2.56, "between_those_O_Å": 3.2, "nearest_O's_metals": "Zn at 2.19 Å (4 O), Zn at 2.34 Å (5 O), In at 2.36 Å (5 O), In at 2.46 Å (6 O)", "Bader_charge_e": 0.55}], "trapped_electrons": {"of_the_highest_filled_level": "In with 5 O has 22% (and gains 0.74 e), In with 4 O has 13% (and gains 0.43 e)", "closest_of_those_metals": "In–In at 2.99 Å, against 3.28 in the perfect film"}}, "end_over_the_start_eV": {"r²SCAN": -0.01, "HSE06": 0.01, "DD-PBE0": 0.01, "HISS": 0.23, "HSE06, relaxed": 0.02}, "barrier_eV": {"r²SCAN": 1.58, "HSE06": 1.7, "DD-PBE0": 1.71, "HISS": 2.02, "HSE06, relaxed": 1.71}, "barrier's_range_across_methods": {"eV": 0.44, "percent_of_their_mean": 25}, "zero-point_change_eV": -0.1, "rates": {"100 °C": {"prefactor_THz": 9300.0, "log10_of_the_rate_per_second": {"r²SCAN": -5.4, "HSE06": -7.0, "DD-PBE0": -7.1, "HISS": -11.3, "HSE06, relaxed": -7.1}, "range_in_decades": 5.9, "H's_rate_over_D's": 3.4}, "250 °C": {"prefactor_THz": 3100.0, "log10_of_the_rate_per_second": {"r²SCAN": 0.2, "HSE06": -0.9, "DD-PBE0": -1.0, "HISS": -4.0, "HSE06, relaxed": -0.9}, "range_in_decades": 4.2, "H's_rate_over_D's": 2.0}, "400 °C": {"prefactor_THz": 2100.0, "log10_of_the_rate_per_second": {"r²SCAN": 3.5, "HSE06": 2.6, "DD-PBE0": 2.5, "HISS": 0.2, "HSE06, relaxed": 2.5}, "range_in_decades": 3.3, "H's_rate_over_D's": 1.7}}, "notes": ["Its prefactor is unusually large, as the modes are much softer at the saddle. The harmonic rate may be too high, or another of its saddles may limit it."]}, {"hop": "from H on metal to a hydroxyl", "saddles_on_the_way": 2, "H_moves_Å": [3.5], "film's_change": {"furthest_move": "O by 0.85 Å", "move_over_0.5_Å": "3 O, 2 Zn and 1 Hf", "bonds_broken": "1 In–O, 1 Hf–O and 1 Zn–O", "bonds_made": "3 In–O, 1 Hf–O and 1 Zn–O"}, "saddle": {"its_unstable_mode_moves_most": "H", "hydrogen": [{"nearest_O_Å": 1.485, "its_metals": "In at 1.82 Å (4 O), Hf at 2.16 Å (5 O)", "Bader_charge_e": -0.1}], "atoms_within_3.5_Å_of_the_moving_H_xyz": "H 0.00 0.00 0.00; O -0.97 0.94 -0.63; In 1.80 -0.21 0.15; Hf -1.38 0.99 1.34; O 2.00 -0.44 -1.94; O -2.31 -0.79 1.46; O 2.24 1.84 -0.40; O -0.04 2.58 1.69; In -0.54 2.62 -1.83; O -0.92 -1.69 -2.63; In 0.29 -0.11 -3.40", "imaginary_wavenumber_cm⁻¹": 1055}, "end": {"hydrogen_is": "a hydroxyl", "hydrogen": [{"nearest_O_Å": 0.974, "next_O_Å": 2.16, "between_those_O_Å": 3.1, "nearest_O's_metals": "Hf at 2.15 Å (5 O), In at 2.20 Å (6 O)", "Bader_charge_e": 0.6}], "trapped_electrons": {"of_the_highest_filled_level": "In with 4 O has 29% (and gains 0.89 e), In with 4 O has 10% (and gains 0.26 e), Hf with 5 O has 5% (and gains 0.09 e)", "closest_of_those_metals": "In–In at 3.01 Å, against 3.28 in the perfect film"}}, "end_over_the_start_eV": {"r²SCAN": 0.12, "HSE06": 0.16, "DD-PBE0": 0.16, "HISS": 0.4, "HSE06, relaxed": 0.15}, "barrier_eV": {"r²SCAN": 1.62, "HSE06": 1.77, "DD-PBE0": 1.78, "HISS": 2.05, "HSE06, relaxed": 1.77}, "barrier's_range_across_methods": {"eV": 0.43, "percent_of_their_mean": 24}, "zero-point_change_eV": -0.09, "rates": {"100 °C": {"prefactor_THz": 6900.0, "log10_of_the_rate_per_second": {"r²SCAN": -6.0, "HSE06": -8.0, "DD-PBE0": -8.2, "HISS": -11.8, "HSE06, relaxed": -8.0}, "range_in_decades": 5.8, "H's_rate_over_D's": 2.1}, "250 °C": {"prefactor_THz": 3700.0, "log10_of_the_rate_per_second": {"r²SCAN": 0.0, "HSE06": -1.4, "DD-PBE0": -1.6, "HISS": -4.2, "HSE06, relaxed": -1.4}, "range_in_decades": 4.1, "H's_rate_over_D's": 1.6}, "400 °C": {"prefactor_THz": 2900.0, "log10_of_the_rate_per_second": {"r²SCAN": 3.4, "HSE06": 2.2, "DD-PBE0": 2.1, "HISS": 0.1, "HSE06, relaxed": 2.3}, "range_in_decades": 3.2, "H's_rate_over_D's": 1.5}}, "notes": ["Its prefactor is unusually large, as the modes are much softer at the saddle. The harmonic rate may be too high, or another of its saddles may limit it."]}]}], "note_on_the_runs": "A run of rough relaxations has up to four, with the time of all and the steps of the longest.", "run_times": ["rough r²SCAN relaxations of a search, in our DFT code, 18 runs (145 atoms): 412 to 1,700 s each on 4 vCPUs (AMD EPYC, AMD EPYC 9755, Intel Xeon).", "rough r²SCAN bands, with their saddles and descents, in our DFT code, 41 runs (145 atoms): 276 to 5,330 s each on 4 vCPUs (AMD EPYC, AMD EPYC 9755, Intel Xeon).", "r²SCAN saddle search and single point, in our DFT code, 3 runs (145 atoms): 338 to 355 s each on 8 vCPUs (AMD EPYC, Intel Xeon).", "single points in HSE06, DD-PBE0, HISS, with the search for lower states, in our DFT code, 6 runs (145 atoms): 46 to 59 s each on one H100.", "HSE06 saddle search and single point, in our DFT code, 3 runs (145 atoms): 27 to 39 s each on one H100.", "r²SCAN relaxation and single point, in our DFT code, 3 runs (145 atoms): 261 to 411 s each on 8 vCPUs (AMD EPYC, Intel Xeon).", "HSE06 relaxation and single point, in our DFT code, 3 runs (145 atoms): 24 to 31 s each on one H100.", "the whole cell's rough r²SCAN force constants, by finite differences, in our DFT code, 6 runs (145 atoms): 133 to 162 s each on one H100.", "single points in r²SCAN, HSE06, DD-PBE0, HISS, with the search for lower states, in our DFT code, 3 runs (145 atoms): 51 to 67 s each on one H100."]}